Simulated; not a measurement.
{"material": "C2/c BeP₂(11-1) on P-3m1 HfS₂(0001)", "family": "junctions of semiconductors and insulators", "design": {"substrate": "HfS2", "film": "BeP2", "fit": 1}, "method": "One abrupt interface between two stoichiometric slabs in vacuum, at 0 K, with the film strained to the substrate. Indices are on the axes of each space group's standard setting. Each crystal was relaxed beforehand in r²SCAN+rVV10 in VASP. The learned potential PET-MAD ranked its faces and endings, and with D3 chose the arrangement, and but for magnetic metals and some other magnets set the film's thinning and inner displacements and each slab's far face, which DFT holds as they are. r²SCAN+rVV10 in our DFT code (PAW, 480 eV, dipole correction) relaxed up to 6 Å on each side of the interface, and the same atoms of each slab alone, for up to three pairs of endings. The values are those of the pair with the highest work of separation less the cost of its two cuts, which is the potential's less what the bare slabs gain in DFT. Band edges are those of the unstrained bulk crystals in HSE06, plus any spin–orbit shift from r²SCAN in VASP, lined up by the atoms' potentials in each slab's middle, and followed to the interface along any field there.", "check_against_measurements": {"summary": "The valence offsets were compared with published measurements on 103 pairs, whatever face was measured, and the conduction offsets on 40, many of them derived from measured gaps. They were 0.91 and 0.93 eV off (root mean square). Half of the valence offsets were within 0.38 eV, but 19 missed by over 1 eV, and the worst by 3.9 eV. Sorted afterwards, those with a face that is said to be made neutral by a partly filled plane, or with a warning of a field, did no better than predicting no change, and those with a gap of over 6 eV were about 1.2 eV off. The work and the dipole are unchecked. About a fifth of the library was added after this comparison: most of its magnets, ordered alloys and semimetals, every crystal of over 24 atoms, and those with Pr, Nd or a noble gas.", "properties": {"valence offset": {"bar": "missed, with a mean error in a change of 0.92 eV, against a bar of 0.35 and 1.76 for predicting no change", "least_change_taken_as_resolved": "0.95 eV"}, "conduction offset": {"bar": "missed, with a mean error in a change of 0.70 eV, against a bar of 0.35 and 1.42 for predicting no change", "least_change_taken_as_resolved": "0.95 eV"}}}, "warnings": ["Nothing tests how far the two crystals would react in time, or whether this interface could be grown. Other faces, endings or oxygen contents can give very different values."], "substrate": {"formula": "HfS2", "space_group": "P-3m1", "lattice_lengths_A": [3.63, 3.63, 5.885], "face": "(0001)", "cells_in_the_ending": 1, "outer_planes_before_relaxing": "S, Hf at 1.4 Å, S at 2.9 Å", "on_the_relaxed_bare_face": "each element's outermost atom lies at a depth of 0.0 Å for S and 1.4 Å for Hf", "hse06_gap_eV": 1.85, "r2scan_rvv10_gap_without_spin_orbit_coupling_eV": 1.33, "spin_orbit_coupling_included": true, "bare_ionisation_energy_eV": 6.81, "bare_electron_affinity_eV": 4.96}, "film": {"formula": "BeP2", "space_group": "C2/c", "lattice_lengths_A": [10.013, 10.014, 7.905], "face": "(11-1)", "cells_in_the_ending": 1, "outer_planes_before_relaxing": "Be₃P₃, BeP₅ at 0.8 Å, BeP₅ at 2.9 Å", "on_the_relaxed_bare_face": "each element's outermost atom lies at a depth of 0.0 Å for P and 0.6 Å for Be", "note": "The lattice lengths are the unstrained crystal's, and the bare levels the strained film's.", "hse06_gap_eV": 1.55, "r2scan_rvv10_gap_without_spin_orbit_coupling_eV": 1.04, "spin_orbit_coupling_included": false, "bare_ionisation_energy_eV": 5.6, "bare_electron_affinity_eV": 4.06}, "fit": "1 cell of BeP₂(11-1) on 6 of HfS₂(0001), with [1-10] along [11-20], in 68.5 Å² and 168 atoms; the film is strained by +2.6% and +2.5% in the plane and −0.8% along its normal", "values": {"valence_offset_eV": 0.77, "conduction_offset_eV": 0.47, "work_of_separation_J_per_m2": 0.3, "shortest_distance_across_A": 2.24, "interface_dipole_eV": -0.44, "alignment": "staggered (type II), with the lower conduction edge in HfS₂ and the higher valence edge in BeP₂"}, "standard_errors": {}, "definitions": {"valence_offset_eV": "The film's valence edge less the substrate's.", "conduction_offset_eV": "The film's conduction edge less the substrate's.", "work_of_separation_J_per_m2": "The energy to part the interface into two relaxed slabs, with the film still strained.", "shortest_distance_across_A": "The shortest distance between an atom of the substrate and one of the film.", "interface_dipole_eV": "How far joining raises the film's levels against the substrate's, from where a common vacuum level puts them."}, "search": ["the learned potential PET-MAD, with D3's dispersion, relaxed 32 placings, and has a work of separation of 0.44 J/m² for this one", "HfS₂ ends, before relaxing and in one cell of its face, in S, Hf at 1.4 Å, S at 2.9 Å", "BeP₂ ends, before relaxing and in one cell of its face, in Be₃P₃, BeP₅ at 0.8 Å, BeP₅ at 2.9 Å"], "other_endings": [], "bonding": "shortest distance across 2.24 Å (Be–S, the film's atom first); contacts within 1.17 times their covalent radii and 0.7 Å of both atoms' shortest: Be–S 4.4 per nm² at 2.24–2.27 Å", "structure": {"cell_A": [[-7.26, 0.0, 0.0], [1.815, -9.431, 0.0], [0.0, 0.0, 57.6]], "symbols": "S Hf S S Hf S S Hf S S Hf S S Hf S S Hf S S Hf S S Hf S S Hf S S Hf S S Hf S S Hf S S Hf S S Hf S S Hf S S Hf S S Hf S S Hf S S Hf S S Hf S S Hf S S Hf S S Hf S S Hf S P Be P P Be Be P P P P P Be Be P P P P P Be Be P P Be P P Be P P Be Be P P P P P Be Be P P P P P Be Be P P Be P P Be P P Be Be P P P P P Be Be P P P P P Be Be P P Be P P Be P P Be Be P P P P P Be Be P P P P P Be Be P P Be P", "substrate_atoms": 72, "positions_from_the_learned_potential_A": [[-1.82, -5.25, 6.84], [-3.64, -6.3, 8.28], [-3.63, -4.2, 9.71], [-1.81, -5.24, 12.73], [-3.63, -6.29, 14.16], [-3.63, -4.19, 15.6], [-1.81, -5.24, 18.61], [-3.63, -6.29, 20.05], [-3.63, -4.19, 21.48], [-1.82, -5.25, 24.35], [-3.66, -6.26, 25.75], [-3.64, -4.2, 27.18], [-3.63, -2.1, 6.84], [-5.45, -3.16, 8.28], [-5.45, -1.06, 9.71], [-3.63, -2.1, 12.73], [-5.44, -3.14, 14.16], [-5.44, -1.05, 15.6], [-3.63, -2.1, 18.61], [-5.44, -3.14, 20.05], [-5.44, -1.05, 21.48], [-3.63, -2.0, 24.48], [-5.46, -3.16, 25.78], [-5.47, -1.06, 27.49], [-5.45, -5.25, 6.84], [-0.01, -6.3, 8.28], [-0.0, -4.2, 9.71], [-5.44, -5.24, 12.73], [0.0, -6.29, 14.16], [0.0, -4.19, 15.6], [-5.44, -5.24, 18.61], [0.0, -6.29, 20.05], [0.0, -4.19, 21.48], [-5.45, -5.22, 24.32], [0.02, -6.26, 25.76], [0.0, -4.2, 27.18], [-0.0, -2.1, 6.84], [-1.82, -3.16, 8.28], [-1.82, -1.06, 9.71], [0.0, -2.1, 12.73], [-1.81, -3.14, 14.16], [-1.81, -1.05, 15.6], [0.0, -2.1, 18.61], [-1.81, -3.14, 20.05], [-1.81, -1.05, 21.48], [-0.01, -2.02, 24.45], [-1.81, -3.19, 25.79], [-1.8, -1.06, 27.49], [-0.0, -8.39, 6.84], [-3.64, -0.01, 8.28], [-1.82, -7.34, 9.71], [0.0, -8.38, 12.73], [-3.63, -0.0, 14.16], [-1.81, -7.33, 15.6], [0.0, -8.38, 18.61], [-3.63, -0.0, 20.05], [-1.81, -7.33, 21.48], [-0.06, -8.45, 24.49], [-1.82, -9.43, 25.99], [-1.82, -7.26, 27.41], [-3.63, -8.39, 6.84], [-0.01, -0.01, 8.28], [-5.45, -7.34, 9.71], [-3.63, -8.38, 12.73], [0.0, 0.0, 14.16], [-5.44, -7.33, 15.6], [-3.63, -8.38, 18.61], [0.0, 0.0, 20.05], [-5.44, -7.33, 21.48], [-3.59, -8.45, 24.49], [-5.45, -9.39, 25.9], [-5.45, -7.27, 27.2], [-1.77, -2.86, 50.73], [-1.81, -9.24, 50.17], [-5.47, -2.83, 50.73], [-5.45, -9.12, 50.76], [-3.64, -5.96, 50.08], [0.02, -5.94, 50.07], [-3.66, -8.12, 49.89], [0.04, -8.1, 49.88], [-1.82, -4.89, 49.87], [-3.62, -1.91, 49.94], [-5.43, -4.86, 49.87], [-0.0, -1.76, 49.91], [-3.62, -1.83, 47.77], [-3.65, -8.14, 47.66], [-0.0, -1.8, 47.76], [0.04, -8.1, 47.65], [-1.8, -4.98, 47.63], [-5.45, -4.96, 47.62], [-1.83, -7.14, 47.03], [-5.41, -7.11, 47.0], [-3.61, -3.87, 46.98], [-5.42, -0.81, 46.97], [-0.0, -3.82, 46.96], [-1.83, -0.79, 46.96], [-1.78, -7.08, 44.85], [-3.61, -4.01, 44.84], [-5.47, -7.06, 44.83], [-0.01, -3.95, 44.81], [-5.46, -0.73, 44.78], [-1.78, -0.72, 44.77], [-5.41, -2.88, 44.16], [-1.84, -2.86, 44.14], [-1.82, -9.19, 44.13], [-3.61, -6.05, 44.12], [-5.42, -9.16, 44.09], [-0.0, -5.99, 44.06], [-3.62, -6.07, 42.01], [-5.46, -2.9, 41.97], [-0.0, -6.0, 41.94], [-1.79, -2.86, 41.94], [-1.78, -9.19, 41.93], [-5.46, -9.17, 41.9], [-3.65, -1.91, 41.3], [0.03, -1.89, 41.28], [-3.61, -8.1, 41.25], [-5.41, -5.0, 41.23], [-0.0, -8.04, 41.22], [-1.84, -4.98, 41.22], [-3.59, -1.85, 39.12], [-3.61, -8.21, 39.11], [-0.02, -1.83, 39.1], [-0.0, -8.15, 39.08], [-5.46, -4.93, 39.05], [-1.78, -4.92, 39.04], [-5.41, -7.08, 38.43], [-1.83, -7.06, 38.41], [-3.64, -3.96, 38.4], [-5.42, -0.82, 38.39], [0.03, -3.92, 38.36], [-1.81, -0.76, 38.33], [-5.43, -0.84, 36.28], [-5.46, -7.1, 36.24], [-1.82, -0.77, 36.21], [-1.79, -7.06, 36.21], [-3.59, -3.96, 36.2], [-0.02, -3.94, 36.17], [-3.65, -6.11, 35.57], [0.03, -6.09, 35.55], [-5.42, -2.87, 35.52], [-5.41, -9.2, 35.5], [-1.82, -2.81, 35.49], [-1.84, -9.18, 35.49], [-3.6, -6.08, 33.38], [-5.43, -2.97, 33.37], [-0.02, -6.06, 33.37], [-1.82, -2.93, 33.33], [-5.47, -9.13, 33.32], [-1.78, -9.12, 33.32], [0.02, -1.82, 32.72], [-3.64, -1.8, 32.71], [-3.63, -8.19, 32.65], [-5.43, -5.04, 32.67], [0.01, -8.15, 32.63], [-1.81, -5.01, 32.63], [-5.43, -5.03, 30.57], [-0.02, -1.9, 30.49], [-1.82, -5.03, 30.48], [-3.59, -1.85, 30.48], [-3.62, -8.2, 30.41], [0.01, -8.17, 30.39], [-5.47, -0.94, 29.75], [-1.78, -0.89, 29.73], [-5.42, -7.06, 29.87], [0.03, -3.99, 29.95], [-1.82, -7.07, 29.62], [-3.66, -3.95, 29.94]], "relaxed_positions_A": [[-1.82, -5.25, 6.84], [-3.64, -6.3, 8.28], [-3.63, -4.2, 9.71], [-1.81, -5.24, 12.73], [-3.63, -6.29, 14.16], [-3.63, -4.19, 15.6], [-1.81, -5.24, 18.61], [-3.63, -6.29, 20.05], [-3.63, -4.19, 21.48], [-1.82, -5.27, 24.35], [-3.68, -6.23, 25.8], [-3.63, -4.16, 27.18], [-3.63, -2.1, 6.84], [-5.45, -3.16, 8.28], [-5.45, -1.06, 9.71], [-3.63, -2.1, 12.73], [-5.44, -3.14, 14.16], [-5.44, -1.05, 15.6], [-3.63, -2.1, 18.61], [-5.44, -3.14, 20.05], [-5.44, -1.05, 21.48], [-3.64, -1.98, 24.49], [-5.47, -3.15, 25.8], [-5.47, -1.04, 27.51], [-5.45, -5.25, 6.84], [-0.01, -6.3, 8.28], [-0.0, -4.2, 9.71], [-5.44, -5.24, 12.73], [0.0, -6.29, 14.16], [0.0, -4.19, 15.6], [-5.44, -5.24, 18.61], [0.0, -6.29, 20.05], [0.0, -4.19, 21.48], [-5.46, -5.2, 24.36], [0.03, -6.24, 25.8], [-0.02, -4.16, 27.19], [-0.0, -2.1, 6.84], [-1.82, -3.16, 8.28], [-1.82, -1.06, 9.71], [0.0, -2.1, 12.73], [-1.81, -3.14, 14.16], [-1.81, -1.05, 15.6], [0.0, -2.1, 18.61], [-1.81, -3.14, 20.05], [-1.81, -1.05, 21.48], [-0.01, -1.98, 24.46], [-1.82, -3.21, 25.77], [-1.8, -1.04, 27.5], [-0.0, -8.39, 6.84], [-3.64, -0.01, 8.28], [-1.82, -7.34, 9.71], [0.0, -8.38, 12.73], [-3.63, 0.0, 14.16], [-1.81, -7.33, 15.6], [0.0, -8.38, 18.61], [-3.63, 0.0, 20.05], [-1.81, -7.33, 21.48], [-0.07, -8.43, 24.52], [-1.82, -9.41, 26.02], [-1.83, -7.23, 27.44], [-3.63, -8.39, 6.84], [-0.01, -0.01, 8.28], [-5.45, -7.34, 9.71], [-3.63, -8.38, 12.73], [0.0, 0.0, 14.16], [-5.44, -7.33, 15.6], [-3.63, -8.38, 18.61], [0.0, 0.0, 20.05], [-5.44, -7.33, 21.48], [-3.57, -8.43, 24.53], [-5.46, -9.33, 25.92], [-5.46, -7.25, 27.26], [-1.77, -2.89, 50.75], [-1.81, -9.27, 50.19], [-5.47, -2.86, 50.75], [-5.45, -9.15, 50.78], [-3.64, -5.99, 50.1], [0.02, -5.97, 50.09], [-3.66, -8.15, 49.91], [0.04, -8.13, 49.9], [-1.82, -4.92, 49.89], [-3.61, -1.94, 49.96], [-5.43, -4.89, 49.89], [0.0, -1.79, 49.93], [-3.62, -1.86, 47.79], [-3.65, -8.17, 47.68], [-0.0, -1.82, 47.78], [0.04, -8.13, 47.67], [-1.8, -5.01, 47.65], [-5.45, -4.99, 47.64], [-1.83, -7.17, 47.06], [-5.41, -7.14, 47.02], [-3.61, -3.89, 47.0], [-5.42, -0.84, 46.99], [-0.0, -3.85, 46.98], [-1.83, -0.81, 46.98], [-1.78, -7.11, 44.87], [-3.61, -4.04, 44.86], [-5.47, -7.09, 44.85], [-0.01, -3.98, 44.83], [-5.46, -0.76, 44.8], [-1.78, -0.74, 44.79], [-5.41, -2.91, 44.18], [-1.84, -2.89, 44.16], [-1.82, -9.22, 44.15], [-3.61, -6.08, 44.14], [-5.42, -9.18, 44.12], [-0.0, -6.02, 44.08], [-3.62, -6.1, 42.03], [-5.46, -2.93, 41.99], [-0.0, -6.03, 41.96], [-1.79, -2.89, 41.96], [-1.78, -9.22, 41.95], [-5.46, -9.2, 41.92], [-3.65, -1.94, 41.32], [0.03, -1.92, 41.3], [-3.61, -8.13, 41.27], [-5.41, -5.03, 41.25], [-0.0, -8.07, 41.24], [-1.84, -5.01, 41.24], [-3.59, -1.88, 39.14], [-3.61, -8.24, 39.13], [-0.02, -1.86, 39.12], [-0.0, -8.18, 39.1], [-5.46, -4.96, 39.07], [-1.78, -4.94, 39.06], [-5.41, -7.11, 38.45], [-1.83, -7.09, 38.43], [-3.64, -3.99, 38.42], [-5.42, -0.85, 38.41], [0.03, -3.95, 38.39], [-1.81, -0.79, 38.35], [-5.43, -0.87, 36.3], [-5.46, -7.13, 36.26], [-1.82, -0.8, 36.23], [-1.79, -7.09, 36.23], [-3.59, -3.99, 36.22], [-0.02, -3.97, 36.19], [-3.65, -6.14, 35.59], [0.03, -6.12, 35.57], [-5.42, -2.9, 35.54], [-5.41, -9.23, 35.52], [-1.82, -2.84, 35.51], [-1.84, -9.21, 35.51], [-3.58, -6.09, 33.41], [-5.43, -3.0, 33.4], [-0.02, -6.07, 33.4], [-1.81, -2.93, 33.35], [-5.46, -9.15, 33.34], [-1.78, -9.14, 33.35], [0.03, -1.83, 32.72], [-3.65, -1.82, 32.72], [-3.62, -8.2, 32.68], [-5.43, -5.06, 32.7], [0.01, -8.17, 32.66], [-1.81, -5.0, 32.62], [-5.42, -5.07, 30.6], [-0.01, -1.91, 30.5], [-1.81, -5.04, 30.49], [-3.6, -1.87, 30.49], [-3.6, -8.21, 30.44], [-0.01, -8.19, 30.42], [-5.46, -0.94, 29.78], [-1.79, -0.91, 29.76], [-5.42, -7.1, 29.89], [0.05, -4.0, 29.92], [-1.81, -7.07, 29.67], [-3.66, -3.97, 29.91]], "largest_force_eV_per_A": 0.032}, "run_times": ["structure search with the learned potential PET-MAD and D3 (168 atoms): 386 s on 16 vCPUs (AMD EPYC).", "r²SCAN+rVV10 potentials and edges of a bulk crystal in our DFT code, 2 runs (3 to 24 atoms): 5 to 6 s each on 16 vCPUs (AMD EPYC).", "HSE06 band edges of a bulk crystal in our DFT code, 2 runs (3 to 24 atoms): 8 to 12 s each on 16 vCPUs (AMD EPYC).", "r²SCAN+rVV10 relaxation of a slab in our DFT code, 3 runs (72 to 168 atoms): 23 to 226 s each on 16 vCPUs (AMD EPYC, Intel Xeon).", "r²SCAN+rVV10 single point of a slab in our DFT code, 3 runs (72 to 168 atoms): 28 to 159 s each on 16 vCPUs (AMD EPYC, Intel Xeon)."]}